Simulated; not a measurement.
{"property": "local vibrational modes of a defect", "host": "rock-salt MgO", "formula": "MgO", "defect": "B on a site of Mg paired with Sc on a site of Mg", "symbol": "B_Mg–Sc_Mg", "charge": "-1", "space_group_of_the_host": "Fm-3m", "series": ["Local modes of B on a site of Mg paired with another defect, in rock-salt MgO", "Local modes of B_Mg–Sc_Mg in rock-salt MgO, by charge", "Local modes of B_Mg–Sc_Mg(-1) across hosts"], "method": "Every value is calculated by DFT, and not measured, in the plane-wave PAW program VASP 6.6.1, and is in the meta-GGA r²SCAN unless it's under another method's name. The cell has 78 sites, on the lattice of r²SCAN in our DFT code, with one mean-value k-point, a cutoff of 500 eV and the PAW files B_GW, Mg, O_GW_new and Sc_sv_GW. Its charge has a uniform background, and its forces no correction for that. Each run began with a rough one in PBEsol, from neutral atoms, whose mismatch in charge can set off a BRMIX warning there. The form and spin that it starts from were the lowest at this charge in HSE06, in a search of many sites, shapes and spins in our DFT code, on an earlier build, in which this charge is stable for some Fermi levels. That leaves out states whose carrier spreads into the host's bands. Such a search misses a lower form in about 4% of cases. r²SCAN relaxed that start, and moved the light atom (B#1) by ±0.02 Å along three axes. The other force constants began as the perfect supercell's in r²SCAN, with guessed springs for new bonds. Those that a local mode needs were then calculated, by further moves along it, until at least 95% of it lay along calculated moves. That analysis is by our own code. To compare methods, the screened hybrid HSE06 and the GGAs PBEsol and RPBE were each set to relax the defect in that cell, and to move it there along the highest of those modes, up to three (only the highest of a degenerate set), allowing for a small change in their shape. All keep that one lattice. Each method's own would change its values. There is no dispersion term, spin–orbit coupling, temperature or zero-point expansion of the lattice.", "lab_check": "For modes of heavier atoms, r²SCAN passed a check against 45 measured lines in semiconductors, with none in an oxide. It found no mode for one. Its harmonic values of the rest were 2.0% off on average and 9% at worst, and its changes between defects in one host were 8% off, with the right sign in 269 of the 270 that were over 3%. HSE06 was about 2% off, and PBEsol and RPBE 3 to 4% too low. Over both H and heavier atoms, 45 isotope shifts were 4.6% off. Most of the measured lines were read in abstracts, reviews and tables, and no mode in a gap of the host's bands was among them.", "known_error": "In 95 defects in oxides, nitrides and other crystals with wide gaps, a cell of about twice this size changed local modes by 0.5% on average and 2.6% at most, but for one that relaxed otherwise. A 2×2×2 k-mesh changed those of about 120 defects by 0.2% on average and 3% at most. Harder PAW files at 950 eV changed 115 defects' modes by 0.5% on average and 7% at most. Moving every atom changed three defects' by at most 0.2%. A mode near a band's edge can count as local in one cell and not in another, and one can be missed if it's weakly localised, above all in a gap, or if it lies mostly on a displaced neighbour. Under 1,000 cm⁻¹ HSE06's values, which come from its forces, are now and then rough. ", "definitions": "A local mode here lies outside the perfect crystal's phonon bands (over 1% above their top, or in a gap and 2.5% clear of them), and has at least 30% of its kinetic energy on the light atoms and their neighbours. The defect's other atoms may have modes of their own, which are given apart, and only where they were calculated and lie over 2% above the bands. The point group is that of the atoms within about 3 Å of the defect, to 0.05 Å. Modes that it makes degenerate are given as one, at their mean, since the cell's shape and its k-points can split them, and can lower the point group too. Wavenumbers are harmonic unless they're called anharmonic, and are for each element's commonest isotope. Whether a mode shows in infrared absorption or Raman scattering isn't calculated. A light atom's force constants and own wavenumbers are with every other atom held, along its three principal axes, and aren't lines of a spectrum. Its quartiles are those of the wavenumbers among which its kinetic energy along that axis is shared once all atoms move. Inside the host's bands these are rough, since they rest mostly on the perfect crystal's force constants, and are no sharp lines. A small v is a vacancy.", "structure_in_r²SCAN": {"shape": "One B lies between the sites, with 1 O at 1.38 Å, 2 Mg at 2.32 Å and 1 Sc at 2.38 Å. One Sc lies 0.39 Å from a 6-fold site of Mg, with 6 O at 2.05 to 2.40 Å and 1 B at 2.38 Å. A 6-fold site of Mg is empty, 1.03 Å from the B and 2.60 Å from the Sc. Those two atoms are 2.38 Å apart.", "point_group": "Cs", "atoms_Å": {"B#1": "0.000 0.000 0.000", "O#2": "-0.406 1.250 0.425", "Mg#3": "1.978 1.170 0.302", "Mg#4": "-0.290 1.174 -1.984", "Sc#5": "1.566 -0.856 -1.568"}, "largest_force_left_eV/Å": 0.004}, "electrons_in_r²SCAN": {"net_spin_μB": 1, "moments_in_the_atoms'_spheres_μB": {"B#1": 0.32, "O#2": 0.05, "Sc#5": 0.1}, "least_gap_within_one_spin_at_the_k_point_eV": 1.6, "energies_of_other_net_spins_above_it_unrelaxed_eV": {"3 μB": 2.22}}, "top_of_the_host's_phonon_bands_in_r²SCAN": "703 cm⁻¹, from the force constants of a perfect cell of 160 sites. Those lack the long-range field of the longest longitudinal optical waves, which may lie higher, or in a gap. Without that field a gap among the optical bands can also close, and a mode in it then isn't listed.", "local_modes": [{"r²SCAN_wavenumber_cm⁻¹": 1096, "degeneracy": 1, "lies": "56% above the host's phonon bands", "motion": "It mainly stretches O#2–B#1.", "shares_of_its_kinetic_energy": {"B#1": 0.53, "O#2": 0.44}, "moves_for_a_longest_of_1": {"B#1": "0.33 -0.88 -0.35", "O#2": "-0.23 0.68 0.24"}, "changes_of_bonds_with_those_moves": {"B#1–O#2": 1.76, "B#1–Mg#3": 0.22, "B#1–Mg#4": 0.2, "B#1–Sc#5": -0.79}, "direction_of_B#1's_move": "26° from a ⟨111⟩ direction", "isotopes_in_r²SCAN": [{"change": "¹⁰B in place of ¹¹B at B#1", "wavenumber_cm⁻¹": 1125, "shift_cm⁻¹": 28.6}, {"change": "¹⁸O in place of ¹⁶O at O#2", "wavenumber_cm⁻¹": 1069, "shift_cm⁻¹": -27.3}], "by_method_cm⁻¹": {"r²SCAN": 1096, "HSE06": 1145, "PBEsol": 1062, "RPBE": 1040}, "methods'_range_as_%_of_their_mean": 9.7}], "light_atoms_in_r²SCAN": [{"atom": "B#1", "neighbours_Å": {"O#2": 1.381, "Mg#3": 2.318, "Mg#4": 2.324, "Sc#5": 2.376}, "principal_axes": [{"axis": "-0.33 0.88 0.36", "force_constant_eV/Å²": 27.8, "own_wavenumber_cm⁻¹": 828, "quartiles_cm⁻¹": [270, 1100, 1100]}, {"axis": "0.73 -0.01 0.69", "force_constant_eV/Å²": 12.1, "own_wavenumber_cm⁻¹": 547, "quartiles_cm⁻¹": [440, 610, 610]}, {"axis": "-0.61 -0.48 0.63", "force_constant_eV/Å²": 9.06, "own_wavenumber_cm⁻¹": 473, "quartiles_cm⁻¹": [400, 470, 550]}]}], "bonds_by_method_Å": {"B#1–O#2": {"r²SCAN": 1.381, "HSE06": 1.37, "PBEsol": 1.39, "RPBE": 1.4}}, "host_crystal": {"primitive_cell_Å": ["2.1019 -2.1019 0.0000", "-2.1019 0.0000 -2.1019", "2.1019 2.1019 0.0000"], "supercell_matrices": {"78 sites": [[-1, 3, 1], [1, 3, 4], [4, 3, 2]]}}, "run_times": ["r²SCAN relaxation, force constants and local modes, in VASP, in the small cell (78 atoms): 1,591 s on 16 vCPUs (Intel Xeon).", "HSE06 relaxation and displacements, in VASP, in the small cell (78 atoms): 1,450 s on 32 vCPUs (Intel Xeon).", "PBEsol relaxation and displacements, in VASP, in the small cell (78 atoms): 452 s on 16 vCPUs (Intel Xeon).", "RPBE relaxation and displacements, in VASP, in the small cell (78 atoms): 371 s on 16 vCPUs (AMD EPYC).", "r²SCAN single point at another spin, in VASP, in the small cell (78 atoms): 114 s on 16 vCPUs (Intel Xeon)."]}